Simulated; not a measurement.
{"property": "how strain changes a point defect's energies", "host": "zircon-type ZrSiO4", "formula": "ZrSiO4", "defect": "Al on a site of Si paired with an interstitial H", "symbol": "Al_Si–H_i", "method": "Plane-wave PAW DFT, in a supercell of 180 sites with one k-point away from Γ, Gaussian smearing of 0.01 eV and no symmetry, at 0 K and without vibrations, dispersion or spin–orbit coupling. Each charge starts from its own lowest site, structure and spin, which a search of many sites, rebonded shapes and random moves had found in r²SCAN and HSE06, without strain and with an older build. HSE06 relaxed the atoms to 0.005 eV/Å without strain, and to 0.01 at each strain of the series. DD-r²SCAN, r²SCAN and HSEsol each moved the atoms again, without strain. Each method has its own lattice and elastic constants, and its cutoff's middle is 510 eV in HSE06, 570 eV in DD-r²SCAN, 570 eV in r²SCAN and 570 eV in HSEsol. DD-r²SCAN is a dielectric-dependent global hybrid on r²SCAN, whose 25.7% of exact exchange is the inverse of r²SCAN's optical permittivity. Each relaxed cell was searched for lower electronic states, with an open shell's net spin held. A strained one starts from the unstrained structure and magnetic order, so another form may come lower under strain. Dipoles come from the stress less the perfect supercell's, averaged over the defect's own symmetry. Charged formation energies have Kumagai and Oba's correction, with r²SCAN's static permittivity and its slope in the strain. Their dipoles take the band edge's own slope, in place of the program's estimated offset.", "known_error": "Against measurements, and as a share of their mean size, HSE06 missed the volumes of 12 dopants in Si, Ge, GaAs and diamond by 20% on average, the pressure shifts of 16 levels in Si, Ge, GaAs and InP by 19%, and the traceless dipoles of 6 defects in Si and diamond by 26%, with every clear sign right. Most of those levels' shifts are largely the band's own. No other host was checked, and so no oxide or nitride.", "definitions": "Strain and stress are positive in tension. The conventional cell's a lies along x and its b in the plane of x and y, and tensors are listed as xx, yy, zz, yz, xz and xy. The elastic dipole is minus the formation energy's slope in the strain, with the atoms' chemical potentials fixed. The relaxation volume is that energy's slope in the pressure, where 1 Å³ is 6.24 meV/GPa. It's the crystal's change of volume at a fixed number of sites. An atom's listed neighbours are only its nearest, and may leave out bonds that are over about a tenth longer. A charged defect's values depend on where its electrons go, and have the Fermi level tied to the valence band's top unless they name the conduction band. Where a strain splits either edge, dipoles and slopes take its mean, while the series takes the highest valence state and the lowest conduction one. Under biaxial strain the crystal is a film on the named plane with a free face, and under uniaxial stress a bar along the named direction with free sides, both by linear elasticity. Slopes are for the printed orientation under each equivalent plane or direction. The series takes at each sign the one that lowers the energy most, as if the defect could turn. Each charge is oriented and turned by itself, so the difference of two charges' printed slopes needn't be a level's. The values hold only for the printed form and its copies under the host's symmetry. Any form on an unlike site or along an unlike bond wasn't strained, though it can lie close in energy and have slopes of the other sign.", "notes": ["At the charge -2: In the search this pair lay above its separated parts at every Fermi level, so it isn't bound, and would last only while they can't move.", "All the methods share a supercell and k-point that needn't have the host's symmetry. Where an unpaired electron has nearly equal orbitals to choose from, that can pick one or turn the dipole.", "r²SCAN has no value for the charge +1, since a carrier spread over the supercell."], "host_crystal": {"space_group": "I4_1/amd", "a_b_c_Å": {"HSE06": [6.616, 6.616, 5.966], "DD-r²SCAN": [6.585, 6.585, 5.952], "r²SCAN": [6.623, 6.623, 5.988], "HSEsol": [6.574, 6.574, 5.936]}, "volume_per_atom_Å3": {"HSE06": 10.88, "DD-r²SCAN": 10.75, "r²SCAN": 10.94, "HSEsol": 10.69}, "bulk_modulus_GPa": {"HSE06": 223, "DD-r²SCAN": 238, "r²SCAN": 223, "HSEsol": 236}, "elastic_constants_in_HSE06_GPa": {"C11": 415, "C12": 65, "C13": 156, "C33": 491, "C44": 111, "C66": 50}, "band_gap_eV": {"HSE06": 6.49, "DD-r²SCAN": 7.79, "r²SCAN": 5.24, "HSEsol": 6.54}, "gap_under_pressure_meV_per_GPa": {"HSE06": 27.5, "DD-r²SCAN": 26.8, "r²SCAN": 27.6, "HSEsol": 25.3}, "dipole_to_add_per_unit_charge_for_the_conduction_band_in_HSE06_eV": [6.3, 6.3, 5.6, 0.0, 0.0, 0.0]}, "states": [{"charge": 1, "net_spin_μB": 1, "structure_in_HSE06": {"point_group_within_0.04_Å": "1", "in_words": "One H lies between the sites, with 1 O at 0.98 Å. One Al has 4 O at 1.68 to 1.80 Å, and lies 0.22 Å from a site of Si, which in the perfect crystal has 4 neighbours at a mean 1.62 Å. The largest moments, in μB, are 0.78 on O.", "nearest_atoms_Å": ["Al -0.71 0.73 0.46", "H 0.71 -0.73 -0.47", "O -0.26 -0.67 -0.54", "O -0.60 1.88 -0.76", "O -1.84 0.57 1.70", "O 0.69 0.71 1.60"]}, "Bader_charges_and_volumes_in_HSE06": "H +0.63 e and 1.4 Å³; Al +2.56 e and 3.5 Å³; the perfect host's O -1.53 e and 13.3 Å³; the perfect host's Si +3.30 e and 2.8 Å³; the perfect host's Zr +2.81 e and 9.5 Å³", "elastic_dipole_eV": {"HSE06": [7.7, 7.3, 13.0, -2.4, -1.1, 0.8], "DD-r²SCAN": [8.9, 7.7, 13.0, -2.3, -1.4, 0.7], "HSEsol": [7.4, 7.1, 12.6, -2.6, -1.1, 1.0]}, "relaxation_volume_Å3": {"HSE06": 6.2, "DD-r²SCAN": 6.3, "HSEsol": 5.7}, "relaxation_volume_with_the_Fermi_level_at_the_conduction_band_Å3": {"HSE06": 10.6, "DD-r²SCAN": 10.6, "HSEsol": 9.8}, "slopes_of_the_formation_energy": {"meV_per_%_of_biaxial_strain": {"(0 0 1)": {"HSE06": -68, "DD-r²SCAN": -84, "HSEsol": -65}}, "meV_per_%_of_strain_under_uniaxial_stress": {"[1 0 0]": {"HSE06": -34, "DD-r²SCAN": -46, "HSEsol": -32}, "[0 1 0]": {"HSE06": -31, "DD-r²SCAN": -34, "HSEsol": -30}}}}, {"charge": 0, "net_spin_μB": 0, "structure_in_HSE06": {"point_group_within_0.1_Å": "1", "in_words": "One H lies between the sites, with 1 O at 0.98 Å. One Al has 4 O at 1.70 to 1.80 Å, and lies on a site of Si, which in the perfect crystal has 4 neighbours at a mean 1.62 Å. The host's other largest moves are O by 0.30 Å.", "nearest_atoms_Å": ["Al -0.64 0.74 0.50", "H 0.64 -0.74 -0.51", "O -0.33 -0.65 -0.59", "O -1.91 0.61 1.63", "O -0.66 1.88 -0.77", "O 0.63 0.69 1.65"]}, "Bader_charges_and_volumes_in_HSE06": "H +0.62 e and 1.4 Å³; Al +2.56 e and 3.4 Å³", "elastic_dipole_eV": {"HSE06": [3.7, 9.7, 12.3, -1.2, -0.5, 0.4], "DD-r²SCAN": [4.0, 10.1, 12.5, -1.2, -0.5, 0.4], "r²SCAN": [3.9, 9.7, 11.9, -1.1, -0.5, 0.4], "HSEsol": [3.7, 9.6, 12.1, -1.2, -0.6, 0.4]}, "relaxation_volume_Å3": {"HSE06": 5.6, "DD-r²SCAN": 5.5, "r²SCAN": 5.7, "HSEsol": 5.3}, "slopes_of_the_formation_energy": {"meV_per_%_of_biaxial_strain": {"(0 0 1)": {"HSE06": -56, "DD-r²SCAN": -63, "r²SCAN": -59, "HSEsol": -57}}, "meV_per_%_of_strain_under_uniaxial_stress": {"[1 0 0]": {"HSE06": 4, "DD-r²SCAN": 2, "r²SCAN": 2, "HSEsol": 4}, "[0 1 0]": {"HSE06": -58, "DD-r²SCAN": -62, "r²SCAN": -59, "HSEsol": -58}}}}, {"charge": -2, "net_spin_μB": 0, "structure_in_HSE06": {"point_group_within_0.1_Å": "m", "in_words": "One H lies between the sites, with 1 Si at 1.51 Å and 1 Al at 1.75 Å. One Al has 1 H at 1.75 Å and 4 O at 1.75 to 1.79 Å, and lies 0.15 Å from a site of Si, which in the perfect crystal has 4 neighbours at a mean 1.62 Å.", "nearest_atoms_Å": ["Al 0.80 0.00 0.35", "H -0.80 0.00 -0.35", "Si -2.15 0.00 -1.03", "O 1.05 -1.27 -0.82", "O -0.32 0.00 1.70", "O 1.05 1.27 -0.82", "O 2.15 0.00 1.53"]}, "Bader_charges_and_volumes_in_HSE06": "H -0.76 e and 6.0 Å³; Al +2.56 e and 3.3 Å³", "elastic_dipole_eV": {"HSE06": [8.3, 10.5, 25.2, 0.0, -5.5, 0.0], "DD-r²SCAN": [8.0, 10.5, 26.2, 0.0, -5.7, 0.0], "r²SCAN": [8.0, 10.2, 25.2, 0.0, -5.5, 0.0], "HSEsol": [8.2, 10.3, 25.1, 0.0, -5.3, 0.0]}, "relaxation_volume_Å3": {"HSE06": 9.0, "DD-r²SCAN": 8.7, "r²SCAN": 9.0, "HSEsol": 8.6}, "relaxation_volume_with_the_Fermi_level_at_the_conduction_band_Å3": {"HSE06": 0.2, "DD-r²SCAN": 0.1, "r²SCAN": 0.1, "HSEsol": 0.5}, "slopes_of_the_formation_energy": {"meV_per_%_of_biaxial_strain": {"(0 0 1)": {"HSE06": -28, "DD-r²SCAN": -19, "r²SCAN": -19, "HSEsol": -27}}, "meV_per_%_of_strain_under_uniaxial_stress": {"[1 0 0]": {"HSE06": -2, "DD-r²SCAN": 4, "r²SCAN": 2, "HSEsol": -2}, "[0 1 0]": {"HSE06": -25, "DD-r²SCAN": -22, "r²SCAN": -21, "HSEsol": -23}}}}], "levels": [{"transition": "(+1/0)", "above_the_valence_band_eV": {"HSE06": 0.27, "DD-r²SCAN": 0.97, "HSEsol": 0.21}, "growth_of_its_distance_from_the_valence_band_meV_per_GPa": {"HSE06": -3, "DD-r²SCAN": -4, "HSEsol": -2}, "growth_of_its_distance_from_the_conduction_band_meV_per_GPa": {"HSE06": 31, "DD-r²SCAN": 31, "HSEsol": 28}}, {"transition": "(0/-2)", "above_the_valence_band_eV": {"HSE06": 5.23, "DD-r²SCAN": 5.98, "r²SCAN": 4.32, "HSEsol": 5.29}, "growth_of_its_distance_from_the_valence_band_meV_per_GPa": {"HSE06": 11, "DD-r²SCAN": 10, "r²SCAN": 10, "HSEsol": 10}, "growth_of_its_distance_from_the_conduction_band_meV_per_GPa": {"HSE06": 17, "DD-r²SCAN": 17, "r²SCAN": 17, "HSEsol": 15}}], "agreement_of_the_methods": "Each of the defect's volumes and slopes has 3 to 4 methods. Of the 15 that aren't close to zero, they agree on every sign, and their range is a median 11% of the largest size. They agree on the order of the charges' volumes.", "series_in_HSE06": {"hydrostatic_pressure": {"volume_change_%": [-1.5, 0.0, 1.5], "pressure_GPa": [3.49, 0.0, -3.21], "band_gap_eV": [6.585, 6.493, 6.4], "charge_+1": {"change_in_formation_energy_meV": [129, 0, -127], "the_same_at_the_conduction_band_meV": [221, 0, -220], "mean_distance_from_H_to_its_1_nearest_O_Å": [0.98, 0.979, 0.978], "mean_distance_from_Al_to_its_4_nearest_O_Å": [1.729, 1.736, 1.743]}, "charge_0": {"change_in_formation_energy_meV": [118, 0, -117], "mean_distance_from_H_to_its_1_nearest_O_Å": [0.98, 0.979, 0.978], "mean_distance_from_Al_to_its_4_nearest_O_Å": [1.722, 1.73, 1.737]}, "charge_-2": {"change_in_formation_energy_meV": [187, 0, -192], "mean_distance_from_H_to_its_1_nearest_Si_Å": [1.507, 1.511, 1.516], "mean_distance_from_Al_to_its_1_nearest_H_Å": [1.738, 1.749, 1.759]}, "(+1/0)_above_the_valence_band_eV": [0.258, 0.269, 0.279], "(0/-2)_above_the_valence_band_eV": [5.262, 5.227, 5.189]}, "biaxial_strain_on_(0 0 1)": {"strain_%": [-2.0, -1.0, 0.0, 1.0, 2.0], "stress_GPa": [-8.5, -4.03, 0.0, 3.61, 6.8], "volume_change_per_unit_strain": 1.37, "band_gap_eV": [6.677, 6.583, 6.493, 6.401, 6.307], "rise_of_the_valence_top_beyond_its_mean_slope_meV": [0, 2, 0, 2, 7], "charge_+1": {"change_in_formation_energy_meV": [150, 74, 0, -59, -105], "the_same_at_the_conduction_band_meV": [334, 164, 0, -152, -291], "mean_distance_from_H_to_its_1_nearest_O_Å": [0.982, 0.98, 0.979, 0.977, 0.976], "mean_distance_from_Al_to_its_4_nearest_O_Å": [1.729, 1.732, 1.736, 1.739, 1.741]}, "charge_0": {"change_in_formation_energy_meV": [128, 60, 0, -52, -95], "mean_distance_from_H_to_its_1_nearest_O_Å": [0.982, 0.981, 0.979, 0.978, 0.977], "mean_distance_from_Al_to_its_4_nearest_O_Å": [1.721, 1.726, 1.73, 1.733, 1.736]}, "charge_-2": {"change_in_formation_energy_meV": [64, 26, 0, -34, -71], "mean_distance_from_H_to_its_1_nearest_Si_Å": [1.501, 1.507, 1.511, 1.517, 1.522], "mean_distance_from_Al_to_its_1_nearest_H_Å": [1.718, 1.732, 1.749, 1.765, 1.783]}, "(+1/0)_above_the_valence_band_eV": [0.248, 0.256, 0.269, 0.277, 0.28], "(0/-2)_above_the_valence_band_eV": [5.195, 5.21, 5.227, 5.236, 5.239]}, "uniaxial_stress_along_[1 0 0]_unless_another_is_named": {"strain_%": [-1.0, 0.0, 1.0], "stress_GPa": [-3.79, 0.0, 3.49], "volume_change_per_unit_strain": 0.65, "band_gap_eV": [6.536, 6.493, 6.449], "charge_+1": {"direction": ["[0 1 0]", null, "[1 0 0]"], "change_in_formation_energy_meV": [31, 0, -32], "the_same_at_the_conduction_band_meV": [74, 0, -76], "mean_distance_from_H_to_its_1_nearest_O_Å": [0.979, 0.979, 0.978], "mean_distance_from_Al_to_its_4_nearest_O_Å": [1.735, 1.736, 1.738]}, "charge_0": {"direction": ["[1 0 0]", null, "[0 1 0]"], "change_in_formation_energy_meV": [-4, 0, -58], "mean_distance_from_H_to_its_1_nearest_O_Å": [0.98, 0.979, 0.978], "mean_distance_from_Al_to_its_4_nearest_O_Å": [1.728, 1.73, 1.731]}, "charge_-2": {"direction": ["[1 0 0]", null, "[0 1 0]"], "change_in_formation_energy_meV": [2, 0, -28], "mean_distance_from_H_to_its_1_nearest_Si_Å": [1.506, 1.511, 1.511], "mean_distance_from_Al_to_its_1_nearest_H_Å": [1.729, 1.749, 1.744]}, "(+1/0)_above_the_valence_band_eV": [0.234, 0.269, 0.244], "(0/-2)_above_the_valence_band_eV": [5.23, 5.227, 5.242]}}, "run_times": ["HSE06 relaxation and search for lower states of the perfect supercell, in the DFT code (180 atoms): 40 s on one H100.", "HSE06 relaxation and search for lower states, in the DFT code, 3 runs (181 atoms): 37 to 45 s each on one H100.", "HSE06 relaxations and searches for lower states under strain of the perfect supercell, in the DFT code, 4 runs (180 atoms): 57 to 122 s each on one H200.", "HSE06 relaxations and searches for lower states under strain, in the DFT code, 3 runs (181 atoms): 237 to 294 s each on one H100.", "DD-r²SCAN relaxation and search for lower states of the perfect supercell, in the DFT code (180 atoms): 60 s on one H100.", "DD-r²SCAN relaxation and search for lower states, in the DFT code, 3 runs (181 atoms): 54 to 66 s each on one H100.", "r²SCAN relaxation and search for lower states of the perfect supercell, in the DFT code (180 atoms): 416 s on 8 vCPUs (AMD EPYC).", "r²SCAN relaxation and search for lower states, in the DFT code, 3 runs (181 atoms): 347 to 936 s each on 8 vCPUs (AMD EPYC 9755).", "HSEsol relaxation and search for lower states of the perfect supercell, in the DFT code (180 atoms): 60 s on one H100.", "HSEsol relaxation and search for lower states, in the DFT code, 3 runs (181 atoms): 56 to 63 s each on one H100."]}